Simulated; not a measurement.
{"formula": "CsCmTe4", "space_group": "P4/nbm", "property": "effective masses", "method": {"name": "r²SCAN+rVV10 without spin–orbit coupling or phonons, as the bare bands' conductivity masses, averaged over each edge's carriers at 300 K", "program": "The DFT code and BoltzTraP2 26.3.1", "known_error": "We have no test on magnets or on f bands, whose masses depend strongly on the functional."}, "notes": ["A carrier's mass is the harmonic mean over directions.", "The distance to the next band is the least at one k-point, among the states within 0.1 eV of the edge.", "The masses are averaged over magnetic domains.", "The moments are held in their order, which a real crystal may have lost at 300 K. Another order, even of nearly the same energy, can halve or double a heavy mass.", "Values are capped at 50 mₑ. A heavier mass is only rough, and the interpolation's noise can make it far too light.", "In reality an actinide's 5f bands are much changed by spin–orbit coupling and by correlation, which are left out, so the figures for any edge that is made of them are only a rough guide.", "The remaining notes are on the crystal's structure and ground state.", "Nearly all the compounds of Cm from which the hull is built are copies of like elements' compounds, so a missing competing phase is likelier than usual.", "Without spin–orbit coupling, a narrow gap in r²SCAN+rVV10 of a compound of Sb, Te, Hg or Tl can be too wide as well as too narrow.", "r²SCAN+rVV10 can choose the wrong magnetic order, or give one to a crystal that really has none."], "caution": "The crystal's structure or ground state is in some doubt; see the notes after the results.", "structure": {"origin_choice": 2, "cell": {"a": 6.906, "c": 9.439}, "sites": [["Cs", "2a", 0.25, 0.25, 0], ["Cm", "2b", 0.25, 0.25, 0.5], ["Te", "8m", 0.1067, 0.8933, 0.3035]], "relaxed_in": "r²SCAN+rVV10", "starting_structure": "a guess, made by putting other elements into another crystal's structure, with its cell estimated from like compounds, by learned potentials and a fit to DFT's volumes"}, "values": {"electron_mass_mₑ": 0.78, "electron_masses_by_direction_mₑ": {"in the ab plane": 0.55, "along c": 4.6}, "electron_density_of_states_mass_mₑ": 1.5, "effective_density_of_conduction_states_at_300_K_per_cm3": 4.7e+19, "distance_to_the_next_conduction_band_of_its_spin_eV": 0.0, "hole_mass_mₑ": 0.55, "hole_masses_by_direction_mₑ": {"in the ab plane": 0.37, "along c": "over 50"}, "hole_density_of_states_mass_mₑ": 1.3, "effective_density_of_valence_states_at_300_K_per_cm3": 3.5e+19, "distance_to_the_next_valence_band_of_its_spin_eV": 0.56}, "ground_state": {"method": "r²SCAN+rVV10", "program": "dft", "energy_above_hull_meV_per_atom": 0, "magnetic_order": "antiferromagnetic"}, "notes_on_the_results": {"notes": ["Holes: 0.37 mₑ in the ab plane and 170 along c, with a harmonic mean of 0.55. Their density-of-states mass, with all bands and valleys, is 1.25 mₑ. At the edge's own wavevector, the next band of its spin lies 0.64 eV lower. Among the states within 0.1 eV of the edge, that vertical distance falls to about 0.56 eV.", "The magnetic cell is twice as large as the crystal's primitive cell. That folds the bands, so the next band can be the same one, brought from another wavevector.", "The remaining notes are on the crystal's structure and ground state.", "The ground state's band edges weren't searched for again with spin–orbit coupling, so its gap with that may be too wide."]}, "run_times": {"this_property": ["r²SCAN+rVV10 single point with band energies, 6 runs (24 atoms, 48 k-points, spin-polarised): from 2.1 min (bands at 16 k-points) to 15 min (bands at 320 k-points) on 16 vCPUs (Intel Xeon), summing to 68 min.", "BoltzTraP2, band interpolation and Boltzmann transport (24 atoms, 18 bands, 592 irreducible k-points): 9 s on 4 vCPUs (AMD EPYC).", "Together these used 18 vCPU-hours."]}}